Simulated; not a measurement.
{"formula": "Mg7Al13", "space_group": "P-3m1", "property": "orbital make-up of the electronic states", "method": {"name": "r²SCAN, with Löwdin's projections of the states", "program": "our DFT code", "known_error": "In our tests on 61 crystals, our DFT code and VASP agreed within 0.05 eV on a centre and 1 point on a share nine times in ten, but another choice of orbitals often changes a share by 10 to 60% of itself, and typically moves a centre by 0.1 eV, or by 0.3 for an early metal's d and 0.7 for a metal's p."}, "notes": ["Our DFT code projects the states on free atoms' orbitals, made orthogonal by Löwdin's method, and our own script averages over energy, so counts and shares are approximate.", "A shell's centre is the mean energy of the middle 80% of its filled states, over all its element's atoms, and its marks are the means around their 10% and 90% points. Its count includes its share of the bonds, so a formally empty shell has one too.", "Energies are from the Fermi level, and states are counted down to −17 eV. A shell may have gaps between its marks, so its centre is a mean and needn't be a level. Weight in a distant band can pull a mark far out, and the centre too.", "Densities of states are of both spins, and are converged to about 5%, except beside narrow peaks and in dips. Those at the Fermi level are averaged over about 0.1 eV, so beside a steep edge they take in its tail."], "caution": "Some of these results are doubtful; see the notes after them.", "structure": {"cell": {"a": 5.357, "c": 15.173}, "sites": [["Mg", "1a", 0, 0, 0], ["Mg", "2c", 0, 0, 0.3933], ["Mg", "2d", "1/3", "2/3", 0.1177], ["Mg", "2d", "1/3", "2/3", 0.3221], ["Al", "2d", "1/3", "2/3", 0.6481], ["Al", "2d", "1/3", "2/3", 0.9375], ["Al", "3f", 0.5, 0, 0.5], ["Al", "6i", 0.1635, 0.8365, 0.7919]], "relaxed_in": "r²SCAN", "starting_structure": "a guess, made by putting other elements into another crystal's structure, and relaxing or resizing it with learned potentials"}, "values": {"filled_shells": {"Al 3p": {"electrons_per_atom": 2.6, "centre_eV": -3.7, "lower_mark_eV": -7.6, "upper_mark_eV": -0.7}}, "states_at_the_fermi_level_per_eV_per_atom": 0.31, "mean_states_per_eV_per_atom_in_ranges_from_the_fermi_level": {"−1.5 to 0 eV": 0.37, "−0.3 to 0 eV": 0.38, "0 to 0.3 eV": 0.33, "0 to 1.5 eV": 0.39}, "shares_at_the_fermi_level_percent": {"Al 3p": 54, "the rest": 46}, "states_at_the_fermi_level_per_eV_per_atom_of_its_element": {"Al 3p": 0.26}}, "ground_state": {"method": "r²SCAN", "program": "our DFT code", "energy_above_hull_meV_per_atom": 35, "magnetic_order": "none"}, "notes_on_the_results": {"notes": ["Within 1.5 eV of the Fermi level the density of states, per eV and atom and averaged over about 0.1 eV, is highest (0.44) at +1.45 eV. Within 1.5 eV of the Fermi level it is lowest (0.30) at −1.35 eV.", "The rest of the states lies in shells that aren't named, such as most elements' outer s, or in no orbital, as between the atoms. At the Fermi level it is so large that the named shells are a poor description. Most metals' empty p shells aren't projected on, so their neighbours' counts and shares take in part of that weight."]}, "run_times": {"this_property": ["Our DFT code, r²SCAN single point with density of states (20 atoms, 192 k-points, 980-point k-mesh for the density of states): 28 s on 16 vCPUs (AMD EPYC)."]}}